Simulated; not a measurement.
{"series": "N replaced by O, on bare NbN(100)", "what_changes": "the coverage", "about": "These values are gathered from the members' own records, and the series may have further members that aren't given here. A pair of members is compared in the methods that have both. The methods disagree on it if two put it in opposite orders, each by more than any stated margin, and it's otherwise too close to tell if one is within that margin. Signs are counted likewise. A percentage is null where the mean size is within the margin. Agreement between methods doesn't show that they're right.", "quantities": [{"quantity": "the mean energy of N(surface) + H₂O(g) + 1/2 H₂(g) → O(surface) + NH₃(g), in eV", "methods_and_checks": ["r²SCAN+rVV10, on the lowest structures that a search on learned potentials and DFT's relaxations found. A mean or a change counts from the starting surface. RPBE and rev-vdW-DF2 are single points on the r²SCAN+rVV10 structures and lattice, and of those only rev-vdW-DF2 has dispersion. The cell keeps the untreated lattice, so a modified layer can be strained. Energies have no zero-point, thermal or spin–orbit terms, and none is a barrier. These values haven't been checked against measurements."], "members": [{"member": "1.3 per nm², or 1/8 for each (1×1) cell of the unreconstructed face", "note": "Back bonds broken in the cell, besides those of the atoms that were exchanged: 1. Added atoms that lie beneath a neighbour: 0. A structure with no broken back bond, and no added atom beneath a neighbour, is within 0.01 eV for each added atom, which is too near to rank.", "r²SCAN+rVV10": -0.27, "RPBE": -0.57, "rev-vdW-DF2": 0.12}, {"member": "2.6 per nm², or 1/4 for each (1×1) cell of the unreconstructed face", "note": "Back bonds broken in the cell, besides those of the atoms that were exchanged: 1. Added atoms that lie beneath a neighbour: 0.", "r²SCAN+rVV10": -0.36, "RPBE": -0.42, "rev-vdW-DF2": -0.12}, {"member": "5.2 per nm², or 1/2 for each (1×1) cell of the unreconstructed face", "note": "Back bonds broken in the cell, besides those of the atoms that were exchanged: 0. Added atoms that lie beneath a neighbour: 0. Added atoms that lie within the surface, under atoms that they aren't bonded to: 2. Its own record lists a doubt.", "r²SCAN+rVV10": -0.48, "RPBE": -0.52, "rev-vdW-DF2": -0.21}, {"member": "7.7 per nm², or 3/4 for each (1×1) cell of the unreconstructed face", "note": "Back bonds broken in the cell, besides those of the atoms that were exchanged: 2. Added atoms that lie beneath a neighbour: 0. Atoms other than H, N, O, S and halogens that lie over 1.2 Å from the starting places that they best match: 1 Nb (up to 3.3 Å; 1 lifted by over 1.5 Å, and at most 2.1).", "r²SCAN+rVV10": -0.56, "RPBE": -0.65, "rev-vdW-DF2": -0.37}, {"member": "10.3 per nm², or 1 for each (1×1) cell of the unreconstructed face", "note": "Back bonds broken in the cell, besides those of the atoms that were exchanged: 1. Added atoms that lie beneath a neighbour: 1. Atoms other than H, N, O, S and halogens that lie over 1.2 Å from the starting places that they best match: 1 Nb (up to 3.3 Å; 1 lifted by over 1.5 Å, and at most 2.1).", "r²SCAN+rVV10": -0.48, "RPBE": -0.51, "rev-vdW-DF2": -0.32}], "agreement": {"margin": 0.03, "all methods": {"on_each_member's_sign": {"agree": 4, "disagree": 1}, "on_each_pair's_order": {"agree": 6, "disagree": 3, "too_close_to_tell": 1}}, "RPBE against r²SCAN+rVV10": {"on_each_member's_sign": {"agree": 5, "disagree": 0}, "on_each_pair's_order": {"agree": 6, "disagree": 3, "too_close_to_tell": 1}, "mean_difference": -0.104, "mean_absolute_difference_as_percent_of_the_mean_size": 24.2, "mean_absolute_difference_in_changes_between_members_as_percent_of_their_mean_size": 84.3}, "rev-vdW-DF2 against r²SCAN+rVV10": {"on_each_member's_sign": {"agree": 4, "disagree": 1}, "on_each_pair's_order": {"agree": 9, "disagree": 0, "too_close_to_tell": 1}, "mean_difference": 0.25, "mean_absolute_difference_as_percent_of_the_mean_size": 58.1, "mean_absolute_difference_in_changes_between_members_as_percent_of_their_mean_size": 77.1}}}, {"quantity": "the change of the work function, in eV", "methods_and_checks": ["r²SCAN+rVV10, on the lowest structures that a search on learned potentials and DFT's relaxations found. A mean or a change counts from the starting surface. RPBE and rev-vdW-DF2 are single points on the r²SCAN+rVV10 structures and lattice, and of those only rev-vdW-DF2 has dispersion. The cell keeps the untreated lattice, so a modified layer can be strained. Energies have no zero-point, thermal or spin–orbit terms, and none is a barrier. These values haven't been checked against measurements. A rebuilt layer's shift of levels depends on the structure that its search ended in, which all the methods share. In 76 such layers a second search moved it by a mean 22% (0.24 eV) in r²SCAN+rVV10, and by up to 2 eV, with a change of sign. It moved 78 plain overlayers' shifts by a mean 4%, and seven of those by 0.05 to 0.5 eV."], "members": [{"member": "1.3 per nm², or 1/8 for each (1×1) cell of the unreconstructed face", "r²SCAN+rVV10": 0.72, "RPBE": 0.72, "rev-vdW-DF2": 0.67}, {"member": "2.6 per nm², or 1/4 for each (1×1) cell of the unreconstructed face", "r²SCAN+rVV10": 0.67, "RPBE": 0.67, "rev-vdW-DF2": 0.63}, {"member": "5.2 per nm², or 1/2 for each (1×1) cell of the unreconstructed face", "note": "Its own record lists a doubt.", "r²SCAN+rVV10": 1.36, "RPBE": 1.35, "rev-vdW-DF2": 1.24}, {"member": "7.7 per nm², or 3/4 for each (1×1) cell of the unreconstructed face", "r²SCAN+rVV10": 0.68, "RPBE": 0.7, "rev-vdW-DF2": 0.6}, {"member": "10.3 per nm², or 1 for each (1×1) cell of the unreconstructed face", "r²SCAN+rVV10": 0.83, "RPBE": 0.84, "rev-vdW-DF2": 0.76}], "agreement": {"margin": 0.03, "all methods": {"on_each_member's_sign": {"agree": 5, "disagree": 0}, "on_each_pair's_order": {"agree": 8, "disagree": 0, "too_close_to_tell": 2}}, "RPBE against r²SCAN+rVV10": {"on_each_member's_sign": {"agree": 5, "disagree": 0}, "on_each_pair's_order": {"agree": 8, "disagree": 0, "too_close_to_tell": 2}, "mean_difference": 0.004, "mean_absolute_difference_as_percent_of_the_mean_size": 0.9, "mean_absolute_difference_in_changes_between_members_as_percent_of_their_mean_size": 4.6}, "rev-vdW-DF2 against r²SCAN+rVV10": {"on_each_member's_sign": {"agree": 5, "disagree": 0}, "on_each_pair's_order": {"agree": 9, "disagree": 0, "too_close_to_tell": 1}, "mean_difference": -0.072, "mean_absolute_difference_as_percent_of_the_mean_size": 8.5, "mean_absolute_difference_in_changes_between_members_as_percent_of_their_mean_size": 12.4}}}, {"quantity": "the energy to take off NbO(g), in eV", "methods_and_checks": ["r²SCAN+rVV10. Each value is one local removal from the lowest structure that a search found, with ligands from within 5 Å. What stays behind was only relaxed, so a value is an upper bound, and can jump by several eV between members with the atom that was within reach and how well its hole heals. All the methods share those structures, so their agreement doesn't make such a jump a trend in etching. None has been checked against a measurement. RPBE and rev-vdW-DF2 are single points on the r²SCAN+rVV10 structures and lattice, and of those only rev-vdW-DF2 has dispersion. The cell keeps the untreated lattice, so a modified layer can be strained. Energies have no zero-point, thermal or spin–orbit terms, and none is a barrier."], "members": [{"member": "1.3 per nm², or 1/8 for each (1×1) cell of the unreconstructed face", "note": "Bonds cut: 5 Nb–N and 1 Nb–O. It had none of its 1 ligand, and took 1 from other atoms.", "r²SCAN+rVV10": 7.18, "RPBE": 5.8, "rev-vdW-DF2": 7.13}, {"member": "2.6 per nm², or 1/4 for each (1×1) cell of the unreconstructed face", "note": "Bonds cut: 3 Nb–N and 1 Nb–O. It had 1 of its 1 ligand already.", "r²SCAN+rVV10": 7.0, "RPBE": 5.66, "rev-vdW-DF2": 7.0}, {"member": "5.2 per nm², or 1/2 for each (1×1) cell of the unreconstructed face", "note": "Bonds cut: 4 Nb–N. It had 1 of its 1 ligand already. Its own record lists a doubt.", "r²SCAN+rVV10": 7.41, "RPBE": 6.04, "rev-vdW-DF2": 7.39}], "agreement": {"margin": 0.03, "all methods": {"on_each_member's_sign": {"agree": 3, "disagree": 0}, "on_each_pair's_order": {"agree": 3, "disagree": 0}}, "RPBE against r²SCAN+rVV10": {"on_each_member's_sign": {"agree": 3, "disagree": 0}, "on_each_pair's_order": {"agree": 3, "disagree": 0}, "mean_difference": -1.36, "mean_absolute_difference_as_percent_of_the_mean_size": 18.9, "mean_absolute_difference_in_changes_between_members_as_percent_of_their_mean_size": 9.8}, "rev-vdW-DF2 against r²SCAN+rVV10": {"on_each_member's_sign": {"agree": 3, "disagree": 0}, "on_each_pair's_order": {"agree": 3, "disagree": 0}, "mean_difference": -0.0233, "mean_absolute_difference_as_percent_of_the_mean_size": 0.3, "mean_absolute_difference_in_changes_between_members_as_percent_of_their_mean_size": 12.2}}}, {"quantity": "the energy to take off NO(g), in eV", "methods_and_checks": ["r²SCAN+rVV10. Each value is one local removal from the lowest structure that a search found, with ligands from within 5 Å. What stays behind was only relaxed, so a value is an upper bound, and can jump by several eV between members with the atom that was within reach and how well its hole heals. All the methods share those structures, so their agreement doesn't make such a jump a trend in etching. None has been checked against a measurement. RPBE and rev-vdW-DF2 are single points on the r²SCAN+rVV10 structures and lattice, and of those only rev-vdW-DF2 has dispersion. The cell keeps the untreated lattice, so a modified layer can be strained. Energies have no zero-point, thermal or spin–orbit terms, and none is a barrier."], "members": [{"member": "1.3 per nm², or 1/8 for each (1×1) cell of the unreconstructed face", "note": "Bonds cut: 5 Nb–N and 1 Nb–O. It had none of its 1 ligand, and took 1 from other atoms.", "r²SCAN+rVV10": 7.45, "RPBE": 6.07, "rev-vdW-DF2": 6.91}, {"member": "2.6 per nm², or 1/4 for each (1×1) cell of the unreconstructed face", "note": "Bonds cut: 5 Nb–N and 1 Nb–O. It had none of its 1 ligand, and took 1 from other atoms.", "r²SCAN+rVV10": 7.68, "RPBE": 6.33, "rev-vdW-DF2": 7.16}, {"member": "5.2 per nm², or 1/2 for each (1×1) cell of the unreconstructed face", "note": "Bonds cut: 5 Nb–N and 1 Nb–O. It had none of its 1 ligand, and took 1 from other atoms. Its own record lists a doubt.", "r²SCAN+rVV10": 8.62, "RPBE": 7.31, "rev-vdW-DF2": 8.12}, {"member": "7.7 per nm², or 3/4 for each (1×1) cell of the unreconstructed face", "note": "Bonds cut: 5 Nb–N and 2 Nb–O. It had none of its 1 ligand, and took 1 from other atoms. Its own record lists a doubt.", "r²SCAN+rVV10": 9.05, "RPBE": 7.61, "rev-vdW-DF2": 8.55}, {"member": "10.3 per nm², or 1 for each (1×1) cell of the unreconstructed face", "note": "Bonds cut: 5 Nb–N and 2 Nb–O. It had none of its 1 ligand, and took 1 from other atoms. Its own record lists a doubt.", "r²SCAN+rVV10": 9.86, "RPBE": 8.42, "rev-vdW-DF2": 9.43}], "agreement": {"margin": 0.03, "all methods": {"on_each_member's_sign": {"agree": 5, "disagree": 0}, "on_each_pair's_order": {"agree": 10, "disagree": 0}}, "RPBE against r²SCAN+rVV10": {"on_each_member's_sign": {"agree": 5, "disagree": 0}, "on_each_pair's_order": {"agree": 10, "disagree": 0}, "mean_difference": -1.38, "mean_absolute_difference_as_percent_of_the_mean_size": 16.2, "mean_absolute_difference_in_changes_between_members_as_percent_of_their_mean_size": 5.7}, "rev-vdW-DF2 against r²SCAN+rVV10": {"on_each_member's_sign": {"agree": 5, "disagree": 0}, "on_each_pair's_order": {"agree": 10, "disagree": 0}, "mean_difference": -0.498, "mean_absolute_difference_as_percent_of_the_mean_size": 5.8, "mean_absolute_difference_in_changes_between_members_as_percent_of_their_mean_size": 3.9}}}, {"quantity": "the energy to take off NbO₂(g), in eV", "methods_and_checks": ["r²SCAN+rVV10. Each value is one local removal from the lowest structure that a search found, with ligands from within 5 Å. What stays behind was only relaxed, so a value is an upper bound, and can jump by several eV between members with the atom that was within reach and how well its hole heals. All the methods share those structures, so their agreement doesn't make such a jump a trend in etching. None has been checked against a measurement. RPBE and rev-vdW-DF2 are single points on the r²SCAN+rVV10 structures and lattice, and of those only rev-vdW-DF2 has dispersion. The cell keeps the untreated lattice, so a modified layer can be strained. Energies have no zero-point, thermal or spin–orbit terms, and none is a barrier."], "members": [{"member": "2.6 per nm², or 1/4 for each (1×1) cell of the unreconstructed face", "note": "Bonds cut: 5 Nb–N and 6 Nb–O. It had none of its 2 ligands, and took 2 from other atoms.", "r²SCAN+rVV10": 8.02, "RPBE": 5.75, "rev-vdW-DF2": 7.53}, {"member": "5.2 per nm², or 1/2 for each (1×1) cell of the unreconstructed face", "note": "Bonds cut: 4 Nb–N and 5 Nb–O. It had 1 of its 2 ligands, and took 1 from other atoms. Its own record lists a doubt.", "r²SCAN+rVV10": 7.46, "RPBE": 4.96, "rev-vdW-DF2": 6.78}, {"member": "7.7 per nm², or 3/4 for each (1×1) cell of the unreconstructed face", "note": "Bonds cut: 1 Nb–N and 3 Nb–O. It had 2 of its 2 ligands already.", "r²SCAN+rVV10": 7.5, "RPBE": 5.56, "rev-vdW-DF2": 6.89}, {"member": "10.3 per nm², or 1 for each (1×1) cell of the unreconstructed face", "note": "Bonds cut: 4 Nb–O. It had 2 of its 2 ligands already.", "r²SCAN+rVV10": 6.59, "RPBE": 4.77, "rev-vdW-DF2": 6.02}], "agreement": {"margin": 0.03, "all methods": {"on_each_member's_sign": {"agree": 4, "disagree": 0}, "on_each_pair's_order": {"agree": 6, "disagree": 0}}, "RPBE against r²SCAN+rVV10": {"on_each_member's_sign": {"agree": 4, "disagree": 0}, "on_each_pair's_order": {"agree": 6, "disagree": 0}, "mean_difference": -2.13, "mean_absolute_difference_as_percent_of_the_mean_size": 28.8, "mean_absolute_difference_in_changes_between_members_as_percent_of_their_mean_size": 54.7}, "rev-vdW-DF2 against r²SCAN+rVV10": {"on_each_member's_sign": {"agree": 4, "disagree": 0}, "on_each_pair's_order": {"agree": 6, "disagree": 0}, "mean_difference": -0.587, "mean_absolute_difference_as_percent_of_the_mean_size": 7.9, "mean_absolute_difference_in_changes_between_members_as_percent_of_their_mean_size": 14.1}}}, {"quantity": "the energy to take off Nb(g), in eV", "methods_and_checks": ["r²SCAN+rVV10. Each value is one local removal from the lowest structure that a search found, with ligands from within 5 Å. What stays behind was only relaxed, so a value is an upper bound, and can jump by several eV between members with the atom that was within reach and how well its hole heals. All the methods share those structures, so their agreement doesn't make such a jump a trend in etching. None has been checked against a measurement. RPBE and rev-vdW-DF2 are single points on the r²SCAN+rVV10 structures and lattice, and of those only rev-vdW-DF2 has dispersion. The cell keeps the untreated lattice, so a modified layer can be strained. Energies have no zero-point, thermal or spin–orbit terms, and none is a barrier."], "members": [{"member": "7.7 per nm², or 3/4 for each (1×1) cell of the unreconstructed face", "note": "Bonds cut: 4 Nb–N and 1 Nb–O.", "r²SCAN+rVV10": 7.93, "RPBE": 7.09, "rev-vdW-DF2": 8.57}, {"member": "10.3 per nm², or 1 for each (1×1) cell of the unreconstructed face", "note": "Bonds cut: 4 Nb–O.", "r²SCAN+rVV10": 7.96, "RPBE": 7.0, "rev-vdW-DF2": 8.4}], "agreement": {"margin": 0.03, "all methods": {"on_each_member's_sign": {"agree": 2, "disagree": 0}, "on_each_pair's_order": {"agree": 0, "disagree": 0, "too_close_to_tell": 1}}, "RPBE against r²SCAN+rVV10": {"on_each_member's_sign": {"agree": 2, "disagree": 0}, "on_each_pair's_order": {"agree": 0, "disagree": 0, "too_close_to_tell": 1}, "mean_difference": -0.9, "mean_absolute_difference_as_percent_of_the_mean_size": 11.3, "mean_absolute_difference_in_changes_between_members_as_percent_of_their_mean_size": 400.0}, "rev-vdW-DF2 against r²SCAN+rVV10": {"on_each_member's_sign": {"agree": 2, "disagree": 0}, "on_each_pair's_order": {"agree": 0, "disagree": 0, "too_close_to_tell": 1}, "mean_difference": 0.54, "mean_absolute_difference_as_percent_of_the_mean_size": 6.8, "mean_absolute_difference_in_changes_between_members_as_percent_of_their_mean_size": 666.7}}}]}